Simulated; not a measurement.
{"material": "F-43m ZnS(100) on Fm-3m MnSe(100)", "family": "junctions of semiconductors and insulators", "design": {"substrate": "MnSe", "film": "ZnS", "fit": 1}, "method": "One abrupt interface between two stoichiometric slabs in vacuum, at 0 K, with the film strained to the substrate. Indices are on the axes of each space group's standard setting. Each crystal was relaxed beforehand in r²SCAN+rVV10 in VASP. The learned potential PET-MAD ranked its faces and endings, and with D3 chose the arrangement, and but for magnetic metals and some other magnets set the film's thinning and inner displacements and each slab's far face, which DFT holds as they are. r²SCAN+rVV10 in our DFT code (PAW, 480 eV, dipole correction) relaxed up to 6 Å on each side of the interface, and the same atoms of each slab alone, for up to three pairs of endings. The values are those of the pair with the highest work of separation less the cost of its two cuts, which is the potential's less what the bare slabs gain in DFT. Band edges are those of the unstrained bulk crystals in HSE06, plus any spin–orbit shift from r²SCAN in VASP, lined up by the atoms' potentials in each slab's middle, and followed to the interface along any field there.", "check_against_measurements": {"summary": "The valence offsets were compared with published measurements on 103 pairs, whatever face was measured, and the conduction offsets on 40, many of them derived from measured gaps. They were 0.91 and 0.93 eV off (root mean square). Half of the valence offsets were within 0.38 eV, but 19 missed by over 1 eV, and the worst by 3.9 eV. Sorted afterwards, those with a face that is said to be made neutral by a partly filled plane, or with a warning of a field, did no better than predicting no change, and those with a gap of over 6 eV were about 1.2 eV off. The work and the dipole are unchecked. About a fifth of the library was added after this comparison: most of its magnets, ordered alloys and semimetals, every crystal of over 24 atoms, and those with Pr, Nd or a noble gas.", "properties": {"valence offset": {"bar": "missed, with a mean error in a change of 0.92 eV, against a bar of 0.35 and 1.76 for predicting no change", "least_change_taken_as_resolved": "0.95 eV"}, "conduction offset": {"bar": "missed, with a mean error in a change of 0.70 eV, against a bar of 0.35 and 1.42 for predicting no change", "least_change_taken_as_resolved": "0.95 eV"}}}, "known_limit": "Our DFT code often warns that a k-mesh, which is shifted off Γ, lacks the crystal's symmetry. For 107 bulk crystals with that warning, the HSE06 gaps were within 0.1 eV of VASP's. Its effect on the slabs is untested.", "warnings": ["HSE06 can miss a magnet's gap by over 1 eV. It makes those of iron(III)'s and chromium(III)'s oxides too wide, and those of manganese(II)'s compounds too narrow.", "Nothing tests how far the two crystals would react in time, or whether this interface could be grown. Other faces, endings or oxygen contents can give very different values."], "caution": "Some of these results are doubtful; see the notes after them.", "substrate": {"formula": "MnSe", "space_group": "Fm-3m", "lattice_lengths_A": [5.398, 5.398, 5.398], "face": "(100)", "cells_in_the_ending": 1, "outer_planes_before_relaxing": "Mn₂Se₂, Mn₂Se₂ at 2.7 Å", "on_the_relaxed_bare_face": "each element's outermost atom lies at a depth of 0.0 Å for Se and 0.3 Å for Mn", "space_group_note": "The group is that without the spins. The cell was relaxed in a magnetic order of lower symmetry.", "hse06_gap_eV": 2.2, "r2scan_rvv10_gap_without_spin_orbit_coupling_eV": 1.45, "spin_orbit_coupling_included": true, "bare_ionisation_energy_eV": 4.96, "bare_electron_affinity_eV": 2.76}, "film": {"formula": "ZnS", "space_group": "F-43m", "lattice_lengths_A": [5.37, 5.37, 5.37], "face": "(100)", "cells_in_the_ending": 2, "outer_planes_before_relaxing": "Zn, S₂ at 1.3 Å, Zn₂ at 2.7 Å", "on_the_relaxed_bare_face": "each element's outermost atom lies at a depth of 0.0 Å for Zn and 0.2 Å for S", "note": "The lattice lengths are the unstrained crystal's, and the bare levels the strained film's.", "hse06_gap_eV": 3.4, "r2scan_rvv10_gap_without_spin_orbit_coupling_eV": 2.7, "spin_orbit_coupling_included": true, "bare_ionisation_energy_eV": 6.34, "bare_electron_affinity_eV": 2.94}, "fit": "4 cells of ZnS(100) on 2 of MnSe(100), with [01-1] along [01-1], in 58.3 Å² and 128 atoms; the film is strained by +0.6% and +0.5% in the plane and −0.6% along its normal", "values": {"valence_offset_eV": -1.12, "conduction_offset_eV": 0.09, "work_of_separation_J_per_m2": 0.95, "shortest_distance_across_A": 2.64, "interface_dipole_eV": 0.27, "alignment": "between types I and II, as the two conduction edges are nearly level"}, "standard_errors": {}, "definitions": {"valence_offset_eV": "The film's valence edge less the substrate's.", "conduction_offset_eV": "The film's conduction edge less the substrate's.", "work_of_separation_J_per_m2": "The energy to part the interface into two relaxed slabs, with the film still strained.", "shortest_distance_across_A": "The shortest distance between an atom of the substrate and one of the film.", "interface_dipole_eV": "How far joining raises the film's levels against the substrate's, from where a common vacuum level puts them."}, "search": ["the learned potential PET-MAD, with D3's dispersion, relaxed 32 placings of 2 pairs of endings, and has a work of separation of 0.97 J/m² for this one", "MnSe ends, before relaxing and in one cell of its face, in Mn₂Se₂, Mn₂Se₂ at 2.7 Å", "ZnS(100) is made neutral by a partly filled outer plane, and ends, before relaxing and in 2 cells of its face, in Zn, S₂ at 1.3 Å, Zn₂ at 2.7 Å", "the potential has no spin, and was given Mg in place of Mn"], "other_endings": ["in the same DFT with ZnS ending in S, Zn₂ at 1.3 Å, S₂ at 2.7 Å, which ranks 0.94 J/m² behind: valence offset −3.15 eV, conduction offset −1.95 eV, dipole −0.03 eV and work of separation 0.31 J/m², with a bare ionisation energy of 8.08 eV for ZnS and S–Mn nearest across (its joined cell's furthest atom, of Zn, moved 0.42 Å; less sure, for charge in r²SCAN's own bands)"], "bonding": "shortest distance across 2.64 Å (Zn–Se, the film's atom first); contacts within 1.17 times their covalent radii and 0.7 Å of both atoms' shortest: Zn–Se 6.9 per nm² at 2.64–2.65 Å, S–Mn 6.9 per nm² at 2.64–2.65 Å, Zn–Mn 6.9 per nm² at 2.85 Å", "magnetism": ["bulk MnSe is antiferromagnetic, with 4.4 µB on Mn, which came lowest from 3 collinear starts in VASP's r²SCAN before it was relaxed, by 59 meV for each magnetic atom; longer and non-collinear orders weren't tried, and the real crystal's may differ", "in our DFT code's spheres, which differ from VASP's, its magnetic atoms nearest the interface have 4.3 µB on Mn, against 4.3 µB on Mn at the bare face; inside the slab they have 4.4 µB on Mn", "MnSe's cells are counted as magnetic ones, and its slab's moments needn't cancel", "MnSe's spin–orbit shifts are for one arbitrary direction of its spins", "with spins started as in the bulk, the joined cell has 0.0 µB, and its parts 0.0"], "moments_of_the_structures_atoms_bohr_magnetons": [4.36, 0.02, -4.36, -0.02, 4.38, -0.01, -4.38, 0.01, 4.36, 0.0, -4.36, -0.0, 4.35, -0.0, -4.35, 0.0, 4.35, 0.0, -4.35, -0.0, 4.35, 0.0, -4.35, -0.0, 4.36, -0.0, -4.36, 0.0, 4.36, -0.0, -4.36, 0.0, 4.33, -0.02, -4.33, 0.01, 4.36, 0.02, -4.36, -0.02, 4.38, -0.01, -4.38, 0.01, 4.36, 0.0, -4.36, -0.0, 4.35, -0.0, -4.35, 0.0, 4.35, 0.0, -4.35, -0.0, 4.35, 0.0, -4.35, -0.0, 4.36, -0.0, -4.36, 0.0, 4.36, -0.0, -4.36, 0.0, 4.33, -0.01, -4.33, 0.02, -0.0, 0.0, 0.0, -0.0, -0.0, 0.0, 0.0, -0.0, -0.0, 0.0, 0.0, -0.0, 0.0, 0.0, -0.0, 0.0, -0.0, -0.0, -0.0, 0.0, -0.0, -0.0, 0.0, 0.0, 0.0, 0.02, 0.02, -0.0, -0.0, 0.0, 0.0, -0.0, -0.0, 0.0, 0.0, -0.0, -0.0, -0.0, -0.0, 0.0, -0.0, -0.0, 0.0, -0.0, 0.0, 0.0, 0.0, -0.0, 0.0, 0.0, -0.0, -0.0, -0.0, -0.02, -0.02, 0.0], "structure": {"cell_A": [[0.0, 7.63, 0.0], [-7.639, 0.0, 0.0], [0.0, 0.0, 53.76]], "symbols": "Mn Se Mn Se Mn Se Mn Se Mn Se Mn Se Mn Se Mn Se Mn Se Mn Se Mn Se Mn Se Mn Se Mn Se Mn Se Mn Se Mn Se Mn Se Mn Se Mn Se Mn Se Mn Se Mn Se Mn Se Mn Se Mn Se Mn Se Mn Se Mn Se Mn Se Mn Se Mn Se Mn Se Mn Se Mn Se Mn Se Zn S S Zn Zn S S Zn Zn S S Zn Zn S S Zn Zn S S Zn Zn S S Zn Zn S S Zn Zn S S Zn Zn S S Zn Zn S S Zn Zn S S Zn Zn S S Zn Zn S S Zn Zn S S Zn", "substrate_atoms": 72, "positions_from_the_learned_potential_A": [[-3.82, 7.61, 6.75], [-1.91, 1.88, 6.52], [-3.82, 3.79, 6.75], [-1.91, 5.69, 6.52], [-1.91, 1.88, 9.27], [-3.82, 3.79, 9.38], [-1.91, 5.7, 9.28], [-3.82, 7.6, 9.38], [-3.82, 3.79, 12.09], [-1.91, 5.7, 12.09], [-3.82, 7.6, 12.09], [-1.91, 1.88, 12.09], [-1.91, 5.7, 14.79], [-3.82, 7.61, 14.79], [-1.91, 1.88, 14.79], [-3.82, 3.79, 14.79], [-3.82, 7.61, 17.49], [-1.91, 1.89, 17.49], [-3.82, 3.8, 17.49], [-1.91, 5.7, 17.49], [-1.91, 1.89, 20.19], [-3.82, 3.8, 20.19], [-1.91, 5.71, 20.19], [-3.82, 7.62, 20.19], [-3.82, 3.81, 22.89], [-1.91, 5.71, 22.89], [-3.82, 7.62, 22.89], [-1.91, 1.9, 22.89], [-1.91, 5.78, 25.62], [-3.87, 7.62, 25.62], [-1.91, 1.84, 25.62], [-3.77, 3.81, 25.62], [-4.02, 7.62, 28.34], [-1.91, 1.8, 28.34], [-0.2, 3.81, 28.33], [-1.91, 5.82, 28.34], [-0.0, 7.61, 6.75], [-5.73, 1.88, 6.52], [-0.0, 3.79, 6.75], [-5.73, 5.69, 6.52], [-5.73, 1.88, 9.27], [-0.0, 3.79, 9.38], [-5.73, 5.7, 9.28], [-0.0, 7.6, 9.38], [-7.64, 3.79, 12.09], [-5.73, 5.7, 12.09], [-7.64, 7.6, 12.09], [-5.73, 1.88, 12.09], [-5.73, 5.7, 14.79], [-7.64, 7.61, 14.79], [-5.73, 1.88, 14.79], [-7.64, 3.79, 14.79], [-7.64, 7.61, 17.49], [-5.73, 1.89, 17.49], [-7.64, 3.8, 17.49], [-5.73, 5.7, 17.49], [-5.73, 1.89, 20.19], [-7.64, 3.8, 20.19], [-5.73, 5.71, 20.19], [-7.64, 7.62, 20.19], [-7.64, 3.81, 22.89], [-5.73, 5.71, 22.89], [-7.64, 7.62, 22.89], [-5.73, 1.9, 22.89], [-5.73, 5.65, 25.62], [-7.59, 7.62, 25.62], [-5.73, 1.96, 25.62], [-0.05, 3.81, 25.62], [-7.44, 7.62, 28.33], [-5.73, 2.01, 28.34], [-3.62, 3.81, 28.33], [-5.73, 5.61, 28.34], [-3.81, 5.72, 47.24], [-3.81, 0.19, 47.05], [-7.63, 7.42, 47.05], [-5.72, 7.62, 45.67], [-1.9, 7.62, 45.67], [-1.91, 5.71, 44.32], [-1.88, 1.9, 44.32], [-3.81, 5.71, 42.97], [-3.81, 1.9, 42.99], [-3.81, 7.62, 41.66], [-7.63, 7.62, 41.66], [-1.9, 3.81, 40.32], [-1.9, 7.62, 40.32], [-1.9, 5.71, 38.99], [-1.9, 1.9, 38.99], [-3.81, 5.71, 37.65], [-3.81, 1.9, 37.65], [-3.81, 7.62, 36.32], [-7.63, 7.62, 36.32], [-1.9, 3.81, 34.98], [-1.9, 7.63, 34.99], [-1.9, 5.73, 33.65], [-1.9, 1.89, 33.65], [-7.63, 1.9, 32.31], [-3.81, 1.9, 32.31], [-3.99, 7.63, 30.99], [-7.46, 7.63, 30.99], [-1.91, 0.0, 30.28], [-7.63, 1.9, 47.24], [-7.63, 4.01, 47.05], [-3.81, 3.61, 47.05], [-1.9, 3.81, 45.67], [-5.72, 3.81, 45.67], [-5.73, 1.9, 44.32], [-5.7, 5.72, 44.32], [-7.63, 1.9, 42.97], [-7.63, 5.72, 42.99], [-7.63, 3.81, 41.66], [-3.81, 3.81, 41.66], [-5.72, 7.62, 40.32], [-5.72, 3.81, 40.32], [-5.72, 1.9, 38.99], [-5.72, 5.71, 38.99], [-7.63, 1.9, 37.65], [-7.63, 5.71, 37.65], [-7.63, 3.81, 36.32], [-3.81, 3.81, 36.32], [-5.72, 7.62, 34.98], [-5.72, 3.81, 34.99], [-5.72, 1.92, 33.65], [-5.72, 5.71, 33.65], [-3.81, 5.72, 32.31], [-7.63, 5.72, 32.32], [-0.17, 3.81, 30.99], [-3.64, 3.81, 30.99], [-5.73, 3.82, 30.28]], "relaxed_positions_A": [[-3.82, 7.61, 6.75], [-1.91, 1.88, 6.52], [-3.82, 3.79, 6.75], [-1.91, 5.69, 6.52], [-1.91, 1.88, 9.27], [-3.82, 3.79, 9.38], [-1.91, 5.7, 9.28], [-3.82, 7.6, 9.38], [-3.82, 3.79, 12.09], [-1.91, 5.7, 12.09], [-3.82, 7.6, 12.09], [-1.91, 1.88, 12.09], [-1.91, 5.7, 14.79], [-3.82, 7.61, 14.79], [-1.91, 1.88, 14.79], [-3.82, 3.79, 14.79], [-3.82, 7.61, 17.49], [-1.91, 1.89, 17.49], [-3.82, 3.8, 17.49], [-1.91, 5.7, 17.49], [-1.91, 1.89, 20.19], [-3.82, 3.8, 20.19], [-1.91, 5.71, 20.19], [-3.82, 7.62, 20.19], [-3.82, 3.81, 22.89], [-1.91, 5.71, 22.89], [-3.82, 7.62, 22.89], [-1.91, 1.9, 22.89], [-1.91, 5.79, 25.62], [-3.87, 7.62, 25.62], [-1.91, 1.83, 25.62], [-3.77, 3.8, 25.62], [-4.01, 7.63, 28.33], [-1.91, 1.81, 28.32], [-0.19, 3.82, 28.33], [-1.91, 5.81, 28.32], [-0.0, 7.61, 6.75], [-5.73, 1.88, 6.52], [-0.0, 3.79, 6.75], [-5.73, 5.69, 6.52], [-5.73, 1.88, 9.27], [-0.0, 3.79, 9.38], [-5.73, 5.7, 9.28], [-0.0, 7.6, 9.38], [-7.64, 3.79, 12.09], [-5.73, 5.7, 12.09], [-7.64, 7.6, 12.09], [-5.73, 1.88, 12.09], [-5.73, 5.7, 14.79], [-7.64, 7.61, 14.79], [-5.73, 1.88, 14.79], [-7.64, 3.79, 14.79], [-7.64, 7.61, 17.49], [-5.73, 1.89, 17.49], [-7.64, 3.8, 17.49], [-5.73, 5.7, 17.49], [-5.73, 1.89, 20.19], [-7.64, 3.8, 20.19], [-5.73, 5.71, 20.19], [-7.64, 7.62, 20.19], [-7.64, 3.81, 22.89], [-5.73, 5.71, 22.89], [-7.64, 7.62, 22.89], [-5.73, 1.9, 22.89], [-5.73, 5.64, 25.62], [-7.59, 7.62, 25.61], [-5.73, 1.97, 25.62], [-0.05, 3.8, 25.62], [-7.45, 7.63, 28.33], [-5.73, 2.0, 28.32], [-3.63, 3.82, 28.33], [-5.73, 5.62, 28.32], [-3.82, 5.72, 47.24], [-3.81, 0.2, 47.05], [-7.63, 7.42, 47.05], [-5.72, 7.62, 45.67], [-1.9, 7.62, 45.67], [-1.92, 5.72, 44.32], [-1.88, 1.9, 44.32], [-3.81, 5.72, 42.97], [-3.81, 1.9, 42.99], [-3.81, 7.62, 41.66], [-7.63, 7.62, 41.66], [-1.9, 3.81, 40.32], [-1.9, 7.62, 40.32], [-1.9, 5.72, 38.99], [-1.9, 1.9, 38.99], [-3.81, 5.72, 37.65], [-3.81, 1.9, 37.65], [-3.81, 7.62, 36.32], [-7.63, 7.62, 36.32], [-1.9, 3.81, 34.98], [-1.9, 7.63, 34.99], [-1.9, 5.73, 33.65], [-1.9, 1.89, 33.65], [-7.63, 1.9, 32.31], [-3.81, 1.9, 32.31], [-3.99, 7.62, 30.98], [-7.46, 7.62, 30.97], [-1.91, 0.0, 30.25], [-7.63, 1.9, 47.24], [-7.63, 4.01, 47.05], [-3.81, 3.61, 47.05], [-1.9, 3.81, 45.67], [-5.72, 3.81, 45.67], [-5.74, 1.9, 44.32], [-5.7, 5.72, 44.32], [-7.63, 1.9, 42.97], [-7.63, 5.72, 42.99], [-7.63, 3.81, 41.66], [-3.81, 3.81, 41.66], [-5.72, 7.62, 40.32], [-5.72, 3.81, 40.32], [-5.72, 1.9, 38.99], [-5.72, 5.72, 38.99], [-7.63, 1.9, 37.65], [-7.63, 5.72, 37.65], [-7.63, 3.81, 36.32], [-3.81, 3.81, 36.32], [-5.72, 7.62, 34.98], [-5.72, 3.81, 34.99], [-5.72, 1.91, 33.65], [-5.72, 5.71, 33.65], [-3.81, 5.72, 32.31], [-7.63, 5.72, 32.31], [-0.17, 3.81, 30.98], [-3.64, 3.81, 30.97], [-5.73, 3.82, 30.25]], "largest_force_eV_per_A": 0.058}, "notes_on_the_results": {"warnings": ["ZnS's bare levels, and so the dipole, are those of its partly filled plane, and may be far from a real surface's. So may the line-up, where the crystals hardly bond."]}, "run_times": ["structure search with the learned potential PET-MAD and D3 (128 atoms): 226 s on 16 vCPUs (AMD EPYC).", "r²SCAN+rVV10 potentials and edges of a bulk crystal in our DFT code, 2 runs (2 to 4 atoms): 4 to 10 s each on 16 vCPUs (AMD EPYC).", "HSE06 band edges of a bulk crystal in our DFT code, 2 runs (2 to 4 atoms): 9 to 18 s each on 16 vCPUs (AMD EPYC, Intel Xeon).", "r²SCAN+rVV10 relaxation of a slab in our DFT code, 5 runs (56 to 128 atoms): 25 to 744 s each on 16 vCPUs (AMD EPYC).", "r²SCAN+rVV10 single point of a slab in our DFT code, 2 runs (128 atoms): 253 to 331 s each on 60 vCPUs (AMD EPYC, Intel Xeon).", "r²SCAN+rVV10 single point of a slab in our DFT code, 3 runs (56 to 72 atoms): 28 to 197 s each on 16 vCPUs (AMD EPYC)."]}